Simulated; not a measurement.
{"formula": "Ba3Al10GeO20", "space_group": "C2/m", "property": "effective masses", "method": {"name": "r²SCAN without spin–orbit coupling or phonons, as the bare bands' conductivity masses, averaged over each edge's carriers at 300 K", "program": "The DFT code and BoltzTraP2 26.3.1", "known_error": "We have no test on bands as narrow as its holes', whose masses depend strongly on the functional, and whose real carriers often hop as small polarons, while in our tests the electrons' masses of 12 semiconductors were 8% off HSE06's."}, "notes": ["A carrier's mass is the harmonic mean over directions.", "The distance to the next band is the least at one k-point, among the states within 0.1 eV of the edge.", "Coordinates of k are in the reciprocal axes of the conventional cell.", "The remaining notes are on the crystal's structure and ground state.", "The gap in r²SCAN is typically 20 to 30% too narrow, by our tests."], "structure": {"cell": {"a": 15.6, "b": 11.344, "c": 4.956, "beta": 107.66}, "sites": [["Ba", "2a", 0, 0, 0], ["Ba", "4i", 0.2785, 0, 0.2527], ["Al", "4h", 0, 0.366, 0.5], ["Al", "8j", 0.1359, 0.2888, 0.1656], ["Al", "8j", 0.1466, 0.14, 0.6609], ["Ge", "2b", 0, 0.5, 0], ["O", "4i", 0.1056, 0, 0.5364], ["O", "4i", 0.4376, 0, 0.6157], ["O", "8j", 0.0693, 0.3809, 0.8922], ["O", "8j", 0.0855, 0.2569, 0.4387], ["O", "8j", 0.138, 0.1526, 0.0039], ["O", "8j", 0.2392, 0.3572, 0.3091]], "relaxed_in": "r²SCAN", "starting_structure": "a guess, made by putting other elements into another crystal's structure, and relaxing or resizing it with learned potentials"}, "values": {"electron_mass_mₑ": 0.43, "electron_masses_by_direction_mₑ": {"along b": 0.41, "at 24° from c": 0.43, "at 24° from [101]": 0.46}, "electron_density_of_states_mass_mₑ": 0.42, "effective_density_of_conduction_states_at_300_K_per_cm3": 6.9e+18, "conduction_bottom_at": "Γ", "distance_to_the_next_conduction_band_eV": 1.4, "hole_mass_mₑ": 4.1, "hole_masses_by_direction_mₑ": {"at 19° from [101]": 2.6, "along b": 4.3, "at 20° from c": 9.3}, "hole_density_of_states_mass_mₑ": 4.5, "effective_density_of_valence_states_at_300_K_per_cm3": 2.4e+20, "valence_top_at": "zone-boundary point k = (1, 0, 0)", "distance_to_the_next_valence_band_eV": 0.04}, "ground_state": {"method": "r²SCAN", "program": "dft", "energy_above_hull_meV_per_atom": 0, "magnetic_order": "none"}, "run_times": {"this_property": ["r²SCAN single point with band energies, 6 runs (34 atoms, 24 k-points): from 13 s (bands at 42 k-points) to 36 s (bands at 320 k-points) on 16 vCPUs (AMD EPYC), summing to 2.5 min.", "BoltzTraP2, band interpolation and Boltzmann transport (34 atoms, 7 bands, 593 irreducible k-points): 22 s on 4 vCPUs (AMD EPYC).", "Together these used 42 vCPU-minutes."]}}